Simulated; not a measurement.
{"formula": "MnRuAl12", "space_group": "Amm2", "property": "plasma frequency and Fermi velocity", "method": {"name": "r²SCAN", "program": "The DFT code and BoltzTraP2 26.3.1", "known_error": "In our tests on 28 metals, its plasma frequencies missed the measured ones by 13% in the median and were mostly too high, most of all in the magnets Fe and FeSn, at 1.7 and 2.6 times the measured."}, "notes": ["BoltzTraP2 interpolated the bands from 1079 irreducible k-points. The sums over the Fermi surface are at 300 K, without spin–orbit coupling. The plasma frequency is Drude's, unscreened. All electrons are taken to have one mean free path λ, which isn't calculated. Correlations that make electrons heavier are left out.", "These are the figures of the magnetic order that is given, and can change much with that order.", "The remaining notes are on the crystal's structure and ground state.", "r²SCAN can give a metal moments that are too large, or that the real one lacks, and can choose the wrong order."], "structure": {"cell": {"a": 8.844, "b": 7.482, "c": 6.467}, "sites": [["Mn", "2a", 0, 0, 0], ["Ru", "2b", 0.5, 0, 0.0763], ["Al", "4c", 0.1485, 0, 0.6827], ["Al", "4c", 0.3468, 0, 0.398], ["Al", "4d", 0, 0.1822, 0.3271], ["Al", "4e", 0.5, 0.1816, 0.7414], ["Al", "8f", 0.2461, 0.1771, 0.0366]], "relaxed_in": "r²SCAN", "starting_structure": "a guess, made by putting other elements into another crystal's structure, and relaxing or resizing it with learned potentials"}, "values": {"plasma_frequency_eV": 2.68, "rms_fermi_velocity_1e5_m_per_s": 4.23, "resistivity_times_mean_free_path_1e-16_ohm_m2": 31.4, "lowest_plasma_frequency_eV": 2.01, "highest_plasma_frequency_eV": 3.29, "resistivity_times_mean_free_path_along_best_axis_1e-16_ohm_m2": 23.2, "resistivity_times_mean_free_path_along_worst_axis_1e-16_ohm_m2": 50.9}, "ground_state": {"method": "r²SCAN", "program": "dft", "energy_above_hull_meV_per_atom": 7, "magnetic_order": "antiferromagnetic"}, "notes_on_the_results": {"notes": ["The plasma frequency is 3.29 eV along c, 2.60 along a and 2.01 along b, with a root mean square of 2.68. On their own k-mesh, these sums have 0.24 states per eV and atom at the Fermi level.", "The resistivity times λ is 23.2 × 10⁻¹⁶ Ω m² along c, 30.6 along a and 50.9 along b, with a harmonic mean of 31.4."]}, "run_times": {"this_property": ["r²SCAN single point with band energies, 9 runs (28 atoms, 224 k-points, spin-polarised): from 72 s (bands at 63 k-points) to 3.1 min (bands at 396 k-points) on 16 vCPUs (AMD EPYC), summing to 22 min.", "BoltzTraP2, band interpolation and Boltzmann transport, 4 runs (28 atoms): from 4 s (16 bands, 63 irreducible k-points) to 9 s (18 bands, 1,079 irreducible k-points) on 4 vCPUs (AMD EPYC), summing to 21 s.", "Together these used 5.8 vCPU-hours."]}}